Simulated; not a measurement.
{"property": "nucleation of a metal on a surface: a small cluster, flat against heaped", "metal": "Zn", "atoms": 3, "substrate": "Ru(0001)", "series": ["Zn clusters on Ru(0001), by the number of atoms", "Clusters of 3 atoms on Ru(0001), by the metal", "Clusters of 3 Zn atoms, by the substrate"], "slab": "The slab was cut from the bulk crystal, and its lowest 32 atoms are held. Its cell has 64 atoms.", "method": "Plane-wave PAW DFT, with a dipole correction, a 3×3 k-mesh and 0.15 eV of Gaussian smearing, from which the energies are extrapolated to none. r²SCAN+rVV10 (cutoff 450 eV) chose the structures. RPBE (420 eV) and PBEsol (420 eV) relaxed those again wherever they give a value, with no wider search. Each of these has its own lattice constant, with r²SCAN+rVV10's c/a. In the DFT code each final energy had a search for lower electronic states with collinear spins, which doesn't try every magnetic order. There is no spin–orbit, zero-point or thermal term, and no vibrations were calculated. The free atom is in each method's lowest state, which needn't be the real atom's.", "search": "The learned potentials PET-MAD-S v1.6.0 and PET-OMat-S v1.0.0 (with D3) relaxed 200 random, grown and altered starts, and any that split or came within 4.3 Å of its periodic image was dropped. r²SCAN+rVV10 at 450 eV on a 2×2 k-mesh shifted off Γ began to relax 11 of their low structures, and went on with 6, of which 4 had the full settings. A potential also chose some of the relaxations' steps, but every structure here ends on DFT's own forces (at most 0.06 eV/Å, or 0.08 in the other relaxed methods).", "definitions": "A cluster is heaped if an atom sits on top of others, or stands over 1.2 Å above one and clearly further from the slab, so an upright one counts. Any other is called flat, and can be tilted, puckered or even three-dimensional. Either may be a saddle. One under which a bond of the slab has parted counts apart, as reacted. Reactions, alloying and defects weren't searched for. But for their difference, the energies are of the lower of flat and heaped, and a positive binding is a gain.", "known_errors": "This method missed our own marks against measurements. In r²SCAN+rVV10, dimers' binding on metals had a median error of 47% (0.09 eV; always guessing the measured median gives 34%), too strong in 6 of 14, with the right sign in 10 of 11 changes over 0.1 eV. Lone atoms' binding, nearly all on metals, had a median error of 26% (0.53 eV; always guessing the measured median gives 15%), too strong in 21 of 26, with the right sign in 48 of 62 changes over 0.1 eV. Whether the flat cluster of six is the lower gave the observed wetting in 50 of 59 pairs, and wrongly said 'wets' in 9 and 'does not wet' in 0, while guessing that metals alone are wetted gets 50. No nitride, silica or passivated face was among these. A search of twice the effort from another seed, on 25 random pairs of this sort, ended over 0.1 eV lower for 8 of 129 structures and as much higher for 1 (by at most 1.2 eV, or 11% of that one's binding against free atoms). It found 6 forms that the first hadn't, and missed 3. With a denser mesh (and a metal one layer thicker) or a wider sheet, the binding per atom of 12 clusters of four against free atoms moved by at most 0.09 eV (2%). Heaped less flat moved by at most 0.11 eV (10% of its mean size), but for one case whose new search missed the lowest heap, by 2.0 eV.", "doubts": ["Some of these results are doubtful; see the notes after them."], "energies_eV": {"binding per atom, against lone adatoms": {"r²SCAN+rVV10": 0.06, "RPBE": 0.01, "PBEsol": 0.06}, "binding of the last atom, against a lone adatom": {"r²SCAN+rVV10": 0.17, "RPBE": 0.06, "PBEsol": 0.16}, "energy per atom over the bulk metal": {"r²SCAN+rVV10": -0.45, "RPBE": -0.49, "PBEsol": -0.45}, "binding per atom, against free atoms": {"r²SCAN+rVV10": 2.13, "RPBE": 1.23, "PBEsol": 2.03}}, "agreement_on_the_sign": {"binding per atom, against lone adatoms": "too close to tell, as a value is within 0.04 eV of zero"}, "forms_not_found": {"heaped": "Of the heaped structures that r²SCAN+rVV10 followed, 2 became flat."}, "structures_in_r²SCAN+rVV10": {"surface_cell_ang": [[10.79, 0.0], [5.39, 9.34]], "flat": {"shape": "planar", "raised_atoms": 0, "distances_between_neighbours_ang": [2.65, 2.65, 2.66], "each_atom's_nearest_in_the_slab_ang": ["Ru 2.58, Ru 2.58, Ru 2.59", "Ru 2.58, Ru 2.58, Ru 2.59", "Ru 2.58, Ru 2.58, Ru 2.59"], "heights_over_the_clean_slab's_highest_atom_but_H_ang": [2.04, 2.04, 2.04], "largest_move_of_a_slab_atom_but_H_ang": 0.09, "bader_charge_e": 0.48, "atoms'_Hirshfeld_moments_muB": [0.0, 0.0, 0.0], "moment_of_the_cell_muB": 0.0, "work_function_eV": 4.51, "binding_within_the_cluster_lifted_off_and_frozen_eV": 0.47, "binding_of_that_frozen_cluster_to_the_slab_eV": 5.93, "distance_to_its_periodic_image_ang": 8.1, "atoms_from_its_middle_ang": ["Zn -1.33 0.76 0.00", "Zn 0.00 -1.53 0.00", "Zn 1.33 0.76 0.00"], "nearest_slab_atoms_ang": ["Ru 1.42 -0.82 -2.03", "Ru -1.42 -0.82 -2.03", "Ru 0.00 1.64 -2.03", "Ru -2.72 1.57 -2.03", "Ru 2.72 1.57 -2.03", "Ru 0.00 -3.14 -2.03"]}}, "lone_adatom": {"binding_against_the_free_atom_eV": {"r²SCAN+rVV10": 2.07, "RPBE": 1.23, "PBEsol": 1.98}, "in_r²SCAN+rVV10": {"each_atom's_nearest_in_the_slab_ang": ["Ru 2.54, Ru 2.54, Ru 2.54"], "heights_over_the_clean_slab's_highest_atom_but_H_ang": [1.97], "largest_move_of_a_slab_atom_but_H_ang": 0.06, "bader_charge_e": 0.22, "atoms'_Hirshfeld_moments_muB": [0.0], "moment_of_the_cell_muB": 0.0, "work_function_eV": 4.77}}, "free_atom's_unpaired_electrons": {"r²SCAN+rVV10": 0.0, "RPBE": 0.0, "PBEsol": 0.0}, "bulk_metal_cohesive_energy_eV": {"r²SCAN+rVV10": 1.69, "RPBE": 0.74, "PBEsol": 1.58}, "clean_slab_in_r²SCAN+rVV10": {"work_function_eV": 5.15}, "other_runs": "Those of the lone adatom, the clean slab and the other references are in this pair's record of two atoms, and each smaller cluster's in its own.", "notes_on_the_results": {"doubts": ["The program questioned the state or energy of the lone adatom in r²SCAN+rVV10 (unconfirmed_nonmagnetic_state), the flat cluster of 2 in r²SCAN+rVV10 (unconfirmed_nonmagnetic_state), the heaped cluster of 2 in r²SCAN+rVV10 (unconfirmed_nonmagnetic_state) and the flat cluster in r²SCAN+rVV10 (unconfirmed_nonmagnetic_state)."]}, "run_times": ["search for a cluster's structures on the learned potential PET-MAD-S v1.6.0 (67 atoms): 295 s on 8 vCPUs (AMD EPYC).", "search for a cluster's structures on the learned potential PET-OMat-S v1.0.0 (67 atoms): 193 s on 8 vCPUs (AMD EPYC).", "r²SCAN+rVV10 points of a first look at a cluster (first steps chosen on PET-MAD-S v1.6.0, corrected to them), in the DFT code, 6 runs (67 atoms): 81 to 165 s each on 8 vCPUs (AMD EPYC, AMD EPYC 9755, Intel Xeon).", "r²SCAN+rVV10 points of a first look at a cluster (first steps chosen on PET-OMat-S v1.0.0, corrected to them), in the DFT code, 5 runs (67 atoms): 82 to 220 s each on 8 vCPUs (AMD EPYC, AMD EPYC 9755, Intel Xeon).", "r²SCAN+rVV10 points that relax a cluster (first steps chosen on PET-MAD-S v1.6.0, corrected to them), in the DFT code, 2 runs (67 atoms): 110 to 162 s each on 8 vCPUs (AMD EPYC 9755, Intel Xeon).", "r²SCAN+rVV10 points that relax a cluster, with the search for lower states (first steps chosen on PET-OMat-S v1.0.0, corrected to them), in the DFT code (67 atoms): 2,190 s on 16 vCPUs (AMD EPYC 9755).", "r²SCAN+rVV10 points that relax a cluster, with the search for lower states (first steps chosen on PET-MAD-S v1.6.0, corrected to them), in the DFT code, 3 runs (67 atoms): 1,300 to 2,325 s each on 16 vCPUs (AMD EPYC, Intel Xeon 6975P-C).", "RPBE points that relax a cluster, with the search for lower states (first steps chosen on PET-MAD-S v1.6.0, corrected to them), in the DFT code (67 atoms): 240 s on 16 vCPUs (AMD EPYC).", "PBEsol points that relax a cluster, with the search for lower states (first steps chosen on PET-MAD-S v1.6.0, corrected to them), in the DFT code (67 atoms): 299 s on 16 vCPUs (Intel Xeon 6975P-C).", "r²SCAN+rVV10 single points of a cluster lifted off its slab, with the search for lower states, in the DFT code (3 atoms): 44 s on 8 vCPUs (AMD EPYC 9755)."]}